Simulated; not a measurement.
{"formula": "La7Pt2Te2", "space_group": "Imm2", "property": "plasma frequency and Fermi velocity", "method": {"name": "r²SCAN", "program": "The DFT code and BoltzTraP2 26.3.1", "known_error": "In our tests on 28 metals, its plasma frequencies missed the measured ones by 13% in the median and were mostly too high, most of all in the magnets Fe and FeSn, at 1.7 and 2.6 times the measured."}, "notes": ["BoltzTraP2 interpolated the bands from 692 irreducible k-points. The sums over the Fermi surface are at 300 K, without spin–orbit coupling. The plasma frequency is Drude's, unscreened. All electrons are taken to have one mean free path λ, which isn't calculated. Correlations that make electrons heavier are left out.", "These are the figures of the magnetic order that is given, and can change much with that order.", "The remaining notes are on the crystal's structure and ground state.", "r²SCAN can give a metal moments that are too large, or that the real one lacks, and can choose the wrong order."], "values": {"plasma_frequency_eV": 1.88, "rms_fermi_velocity_1e5_m_per_s": 2.22, "resistivity_times_mean_free_path_1e-16_ohm_m2": 33.7, "lowest_plasma_frequency_eV": 1.34, "highest_plasma_frequency_eV": 2.55, "resistivity_times_mean_free_path_along_best_axis_1e-16_ohm_m2": 19.9, "resistivity_times_mean_free_path_along_worst_axis_1e-16_ohm_m2": 55.2, "spin_polarisation_of_current_percent": -3}, "structure": {"cell": {"a": 4.136, "b": 16.721, "c": 10.245}, "sites": [["La", "2a", 0, 0, 0], ["La", "4d", 0, 0.1283, 0.4147], ["La", "4d", 0, 0.3157, 0.6125], ["La", "4d", 0, 0.3524, 0.2582], ["Pt", "4d", 0, 0.2406, 0.9231], ["Te", "2a", 0, 0, 0.6698], ["Te", "2b", 0, 0.5, 0.757]], "relaxed_in": "r²SCAN", "starting_structure": "a guess, made by putting other elements into another crystal's structure, and relaxing or resizing it with learned potentials"}, "ground_state": {"method": "r²SCAN", "program": "dft", "energy_above_hull_meV_per_atom": 54, "magnetic_order": "ferrimagnetic", "kind_of_order_is_decided_in_this_method": false}, "notes_on_the_results": {"notes": ["The plasma frequency is 2.55 eV along a, 1.50 along c and 1.34 along b, with a root mean square of 1.88.", "The resistivity times λ is 19.9 × 10⁻¹⁶ Ω m² along a, 48.1 along c and 55.2 along b, with a harmonic mean of 33.7.", "The mean plasma frequency is 1.31 eV for the majority spin and 1.34 eV for the minority spin, which add in squares. In these sums the two spins have 0.46 and 0.42 states per eV and atom, with root-mean-square velocities of 2.14 and 2.30 × 10⁵ m/s. With one relaxation time, the current's spin polarisation is 3%, in favour of the minority spin."]}, "run_times": {"this_property": ["r²SCAN single point with band energies, 8 runs (11 atoms, 288 k-points, spin-polarised): from 75 s (bands at 44 k-points) to 4.3 min (bands at 346 k-points) on 16 vCPUs (AMD EPYC), summing to 24 min.", "BoltzTraP2, band interpolation and Boltzmann transport, 4 runs (11 atoms): from 3 s (16 bands, 44 irreducible k-points) to 6 s (17 bands, 692 irreducible k-points) on 4 vCPUs (Intel Xeon), summing to 19 s.", "Together these used 6.5 vCPU-hours."]}}